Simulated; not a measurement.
{"material": "I-42d AgAlS₂(101) on P4mm BaTiO₃(100)", "family": "junctions of semiconductors and insulators", "design": {"substrate": "BaTiO3", "film": "AgAlS2", "fit": 1}, "method": "One abrupt interface between two stoichiometric slabs in vacuum, at 0 K, with the film strained to the substrate. Indices are on the axes of each space group's standard setting. Each crystal was relaxed beforehand in r²SCAN+rVV10 in VASP. The learned potential PET-MAD ranked its faces and endings, and with D3 chose the arrangement, and but for magnetic metals and some other magnets set the film's thinning and inner displacements and each slab's far face, which DFT holds as they are. r²SCAN+rVV10 in our DFT code (PAW, 480 eV, dipole correction) relaxed up to 6 Å on each side of the interface, and the same atoms of each slab alone, for up to three pairs of endings. The values are those of the pair with the highest work of separation less the cost of its two cuts, which is the potential's less what the bare slabs gain in DFT. Band edges are those of the unstrained bulk crystals in HSE06, plus any spin–orbit shift from r²SCAN in VASP, lined up by the atoms' potentials in each slab's middle, and followed to the interface along any field there.", "check_against_measurements": {"summary": "The valence offsets were compared with published measurements on 103 pairs, whatever face was measured, and the conduction offsets on 40, many of them derived from measured gaps. They were 0.91 and 0.93 eV off (root mean square). Half of the valence offsets were within 0.38 eV, but 19 missed by over 1 eV, and the worst by 3.9 eV. Sorted afterwards, those with a face that is said to be made neutral by a partly filled plane, or with a warning of a field, did no better than predicting no change, and those with a gap of over 6 eV were about 1.2 eV off. The work and the dipole are unchecked. About a fifth of the library was added after this comparison: most of its magnets, ordered alloys and semimetals, every crystal of over 24 atoms, and those with Pr, Nd or a noble gas.", "properties": {"valence offset": {"bar": "missed, with a mean error in a change of 0.92 eV, against a bar of 0.35 and 1.76 for predicting no change", "least_change_taken_as_resolved": "0.95 eV"}, "conduction offset": {"bar": "missed, with a mean error in a change of 0.70 eV, against a bar of 0.35 and 1.42 for predicting no change", "least_change_taken_as_resolved": "0.95 eV"}}}, "known_limit": "Our DFT code often warns that a k-mesh, which is shifted off Γ, lacks the crystal's symmetry. For 107 bulk crystals with that warning, the HSE06 gaps were within 0.1 eV of VASP's. Its effect on the slabs is untested.", "warnings": ["Nothing tests how far the two crystals would react in time, or whether this interface could be grown. Other faces, endings or oxygen contents can give very different values."], "caution": "Some of these results are doubtful; see the notes after them.", "substrate": {"formula": "BaTiO3", "space_group": "P4mm", "lattice_lengths_A": [3.976, 3.976, 4.038], "face": "(100)", "cells_in_the_ending": 1, "outer_planes_before_relaxing": "TiO₂, BaO at 2.0 Å", "on_the_relaxed_bare_face": "each element's outermost atom lies at a depth of 0.0 Å for O, 0.1 Å for Ti and 1.9 Å for Ba", "hse06_gap_eV": 3.28, "r2scan_rvv10_gap_without_spin_orbit_coupling_eV": 2.21, "spin_orbit_coupling_included": true, "bare_ionisation_energy_eV": 7.46, "bare_electron_affinity_eV": 4.17}, "film": {"formula": "AgAlS2", "space_group": "I-42d", "lattice_lengths_A": [5.707, 5.707, 10.278], "face": "(101)", "cells_in_the_ending": 1, "outer_planes_before_relaxing": "S, Al at 0.4 Å, S at 1.0 Å, Al at 1.7 Å", "on_the_relaxed_bare_face": "each element's outermost atom lies at a depth of 0.0 Å for S, 1.0 Å for Al and 3.0 Å for Ag", "note": "The lattice lengths are the unstrained crystal's, and the bare levels the strained film's.", "hse06_gap_eV": 3.19, "r2scan_rvv10_gap_without_spin_orbit_coupling_eV": 2.51, "spin_orbit_coupling_included": true, "bare_ionisation_energy_eV": 6.9, "bare_electron_affinity_eV": 3.7}, "fit": "2 cells of AgAlS₂(101) on 4 of BaTiO₃(100), with [010] along [011], in 64.2 Å² and 164 atoms; the film is strained by −0.5% and −3.8% in the plane and +2.2% along its normal", "values": {"valence_offset_eV": 2.23, "conduction_offset_eV": 2.14, "work_of_separation_J_per_m2": 1.27, "shortest_distance_across_A": 1.76, "interface_dipole_eV": 1.67, "alignment": "staggered (type II), with the lower conduction edge in BaTiO₃ and the higher valence edge in AgAlS₂"}, "standard_errors": {}, "definitions": {"valence_offset_eV": "The film's valence edge less the substrate's.", "conduction_offset_eV": "The film's conduction edge less the substrate's.", "work_of_separation_J_per_m2": "The energy to part the interface into two relaxed slabs, with the film still strained.", "shortest_distance_across_A": "The shortest distance between an atom of the substrate and one of the film.", "interface_dipole_eV": "How far joining raises the film's levels against the substrate's, from where a common vacuum level puts them."}, "search": ["the learned potential PET-MAD, with D3's dispersion, relaxed 64 placings of 4 pairs of endings, and has a work of separation of 1.31 J/m² for this one", "BaTiO₃ ends, before relaxing and in one cell of its face, in TiO₂, BaO at 2.0 Å", "AgAlS₂ ends, before relaxing and in one cell of its face, in S, Al at 0.4 Å, S at 1.0 Å, Al at 1.7 Å"], "other_endings": ["in the same DFT with BaTiO₃ ending in BaO, TiO₂ at 2.0 Å, which ranks 0.23 J/m² behind: valence offset −0.14 eV, conduction offset −0.24 eV, dipole +2.92 eV and work of separation 1.04 J/m², with a bare ionisation energy of 3.83 eV for BaTiO₃ and Al–O nearest across (its joined cell's furthest atom, of O, moved 1.09 Å; less sure, for the start of a reaction or of mixing)", "in the same DFT with BaTiO₃ ending in BaO, TiO₂ at 2.0 Å and AgAlS₂ ending in Ag, S at 0.6 Å, Ag at 1.2 Å, S at 2.1 Å, which ranks 0.65 J/m² behind: valence offset −0.47 eV, conduction offset −0.56 eV, dipole +2.30 eV and work of separation 0.59 J/m², with a bare ionisation energy of 3.83 eV for BaTiO₃, a bare ionisation energy of 6.60 eV for AgAlS₂ and Ag–O nearest across (its joined cell's furthest atom, of Ag, moved 1.43 Å; less sure, for a rearranged joined cell)"], "bonding": "shortest distance across 1.76 Å (Al–O, the film's atom first); contacts within 1.17 times their covalent radii and 0.7 Å of both atoms' shortest: Al–O 3.1 per nm² at 1.76 Å, S–Ti 4.7 per nm² at 2.38–2.84 Å", "structure": {"cell_A": [[3.976, 4.038, 0.0], [-7.952, 8.076, 0.0], [0.0, 0.0, 53.76]], "symbols": "Ba O Ti O O Ba O Ti O O Ba O Ti O O Ba O Ti O O Ba O Ti O O Ba O Ti O O Ba O Ti O O Ba O Ti O O Ba O Ti O O Ba O Ti O O Ba O Ti O O Ba O Ti O O Ba O Ti O O Ba O Ti O O Ba O Ti O O Ba O Ti O O Ba O Ti O O Ba O Ti O O Ba O Ti O O Ba O Ti O O Ag S Ag S Al S Al S Ag S Ag S Al S Al S Ag S Ag S Al S Al S Ag S Ag S Al S Al S Ag S Ag S Al S Al S Ag S Ag S Al S Al S Ag S Ag S Al S Al S Ag S Ag S Al S Al S", "substrate_atoms": 100, "positions_from_the_learned_potential_A": [[-3.97, 4.06, 7.46], [-2.0, 6.01, 7.41], [-1.97, 6.11, 9.3], [-1.99, 8.01, 9.31], [-3.98, 6.02, 9.32], [-3.97, 4.05, 11.36], [-1.99, 6.01, 11.35], [-1.99, 6.13, 13.32], [-1.99, 7.99, 13.32], [-3.98, 6.01, 13.32], [-3.98, 4.05, 15.31], [-1.99, 6.01, 15.31], [-1.99, 6.13, 17.3], [-1.99, 7.99, 17.3], [-3.98, 6.01, 17.3], [-3.98, 4.05, 19.29], [-1.99, 6.01, 19.29], [-1.93, 6.14, 21.27], [-2.0, 7.99, 21.27], [-4.03, 6.01, 21.27], [-3.96, 4.11, 23.3], [-2.02, 6.0, 23.23], [-1.64, 6.15, 25.23], [-2.07, 7.86, 25.21], [-4.48, 5.92, 25.99], [-3.97, 8.1, 7.46], [-2.0, 10.04, 7.41], [-5.95, 6.11, 9.3], [-5.97, 8.01, 9.31], [-3.98, 10.06, 9.32], [-3.97, 8.09, 11.36], [-1.99, 10.05, 11.35], [-5.96, 6.13, 13.32], [-5.96, 7.99, 13.32], [-3.98, 10.05, 13.32], [-3.98, 8.09, 15.31], [-1.99, 10.05, 15.31], [-5.96, 6.13, 17.3], [-5.96, 7.99, 17.3], [-3.98, 10.05, 17.3], [-3.98, 8.09, 19.29], [-1.99, 10.05, 19.29], [-5.93, 6.11, 21.24], [-6.0, 7.97, 21.3], [-4.02, 10.01, 21.31], [-3.94, 8.01, 23.28], [-1.95, 10.0, 23.35], [-2.2, 10.19, 25.23], [-6.02, 8.01, 25.0], [-4.07, 9.94, 25.12], [0.01, 0.02, 7.46], [-5.97, 10.04, 7.41], [2.0, 2.07, 9.3], [1.99, 3.97, 9.31], [-0.01, 1.98, 9.32], [0.0, 0.01, 11.36], [-5.97, 10.05, 11.35], [1.99, 2.09, 13.32], [1.99, 3.95, 13.32], [0.0, 1.97, 13.32], [0.0, 0.01, 15.31], [-5.96, 10.05, 15.31], [1.99, 2.09, 17.3], [1.99, 3.95, 17.3], [0.0, 1.97, 17.3], [0.0, 0.01, 19.29], [-5.96, 10.05, 19.29], [2.01, 2.08, 21.19], [1.98, 3.93, 21.24], [-0.01, 1.96, 21.26], [3.91, 4.02, 23.25], [1.91, 2.07, 23.28], [-6.0, 9.91, 25.09], [1.92, 3.59, 25.82], [-0.1, 1.88, 25.21], [0.01, 4.06, 7.46], [1.98, 6.01, 7.41], [-1.97, 2.07, 9.3], [-1.99, 3.97, 9.31], [-0.01, 6.02, 9.32], [0.0, 4.05, 11.36], [1.99, 6.01, 11.35], [-1.99, 2.09, 13.32], [-1.99, 3.95, 13.32], [0.0, 6.01, 13.32], [0.0, 4.05, 15.31], [1.99, 6.01, 15.31], [-1.99, 2.09, 17.3], [-1.99, 3.95, 17.3], [0.0, 6.01, 17.3], [0.0, 4.05, 19.29], [1.99, 6.01, 19.29], [-1.94, 2.11, 21.26], [-1.98, 3.95, 21.28], [-0.02, 6.03, 21.29], [0.07, 4.07, 23.26], [2.01, 5.98, 23.25], [-1.87, 2.3, 25.21], [-1.93, 4.05, 25.08], [0.13, 6.07, 25.12], [-2.32, 9.22, 45.84], [-4.02, 5.43, 46.35], [-0.38, 7.3, 45.17], [-4.08, 8.47, 44.44], [-3.78, 6.22, 44.29], [-1.66, 5.88, 43.56], [-1.27, 3.78, 42.85], [-5.04, 5.6, 42.49], [-0.89, 7.24, 41.58], [-2.37, 3.26, 40.97], [-4.39, 6.84, 40.4], [-2.04, 6.57, 39.44], [-1.87, 4.37, 39.07], [-5.74, 6.0, 38.42], [-1.4, 7.92, 37.77], [-3.19, 3.7, 37.38], [-4.96, 7.39, 36.47], [-2.49, 7.41, 35.86], [-2.51, 4.94, 35.29], [-6.13, 6.69, 34.34], [-1.99, 8.52, 33.97], [-3.86, 4.09, 33.32], [0.47, 6.02, 32.67], [-3.3, 7.74, 32.34], [-3.04, 5.36, 31.22], [-0.55, 5.44, 30.76], [-2.82, 9.07, 30.28], [-4.46, 4.68, 29.26], [-0.15, 6.55, 28.82], [-4.01, 8.27, 28.23], [-3.87, 6.14, 27.63], [-1.69, 5.56, 27.56], [-0.34, 3.16, 45.84], [1.95, 3.41, 46.35], [-6.34, 9.32, 45.17], [-2.09, 2.41, 44.44], [2.19, 4.2, 44.29], [-7.63, 7.9, 43.56], [-3.26, 9.84, 42.85], [0.93, 3.58, 42.49], [1.1, 1.19, 41.58], [-4.36, 9.32, 40.97], [1.58, 4.83, 40.4], [-0.05, 0.51, 39.44], [-3.86, 10.43, 39.07], [0.23, 3.98, 38.42], [0.58, 1.87, 37.77], [-5.18, 9.76, 37.38], [1.01, 5.37, 36.47], [-0.5, 1.36, 35.86], [-4.5, 11.0, 35.29], [-0.17, 4.67, 34.34], [0.0, 2.47, 33.97], [-5.85, 10.15, 33.32], [-5.49, 8.04, 32.67], [-1.31, 1.77, 32.27], [2.77, 3.39, 31.21], [-6.64, 7.51, 30.87], [-0.91, 2.94, 30.02], [1.49, 2.71, 29.16], [-6.08, 8.57, 28.95], [1.89, 6.1, 27.86], [2.45, 3.9, 27.47], [-7.32, 7.46, 27.53]], "relaxed_positions_A": [[-3.97, 4.06, 7.46], [-2.0, 6.01, 7.41], [-1.97, 6.11, 9.3], [-1.99, 8.01, 9.31], [-3.98, 6.02, 9.32], [-3.97, 4.05, 11.36], [-1.99, 6.01, 11.35], [-1.99, 6.13, 13.32], [-1.99, 7.99, 13.32], [-3.98, 6.01, 13.32], [-3.98, 4.05, 15.31], [-1.99, 6.01, 15.31], [-1.99, 6.13, 17.3], [-1.99, 7.99, 17.3], [-3.98, 6.01, 17.3], [-3.98, 4.05, 19.29], [-1.99, 6.01, 19.29], [-1.91, 6.14, 21.29], [-2.0, 8.0, 21.26], [-4.03, 6.01, 21.27], [-3.95, 4.12, 23.31], [-2.02, 6.01, 23.24], [-1.64, 6.17, 25.24], [-2.05, 7.89, 25.2], [-4.47, 5.93, 25.98], [-3.97, 8.1, 7.46], [-2.0, 10.04, 7.41], [-5.95, 6.11, 9.3], [-5.97, 8.01, 9.31], [-3.98, 10.06, 9.32], [-3.97, 8.09, 11.36], [-1.99, 10.05, 11.35], [-5.96, 6.13, 13.32], [-5.96, 7.99, 13.32], [-3.98, 10.05, 13.32], [-3.98, 8.09, 15.31], [-1.99, 10.05, 15.31], [-5.96, 6.13, 17.3], [-5.96, 7.99, 17.3], [-3.98, 10.05, 17.3], [-3.98, 8.09, 19.29], [-1.99, 10.05, 19.29], [-5.92, 6.12, 21.27], [-6.01, 7.97, 21.31], [-4.03, 10.01, 21.3], [-3.93, 8.01, 23.28], [-1.96, 10.0, 23.33], [-2.2, 10.18, 25.24], [-6.01, 8.0, 24.95], [-4.08, 9.93, 25.1], [0.01, 0.02, 7.46], [-5.97, 10.04, 7.41], [2.0, 2.07, 9.3], [1.99, 3.97, 9.31], [-0.01, 1.98, 9.32], [0.0, 0.01, 11.36], [-5.97, 10.05, 11.35], [1.99, 2.09, 13.32], [1.99, 3.95, 13.32], [0.0, 1.97, 13.32], [0.0, 0.01, 15.31], [-5.96, 10.05, 15.31], [1.99, 2.09, 17.3], [1.99, 3.95, 17.3], [0.0, 1.97, 17.3], [0.0, 0.01, 19.29], [-5.96, 10.05, 19.29], [2.02, 2.09, 21.22], [1.97, 3.93, 21.24], [-0.02, 1.96, 21.25], [3.89, 4.02, 23.26], [1.9, 2.07, 23.28], [-5.99, 9.89, 25.1], [1.93, 3.58, 25.81], [-0.1, 1.89, 25.18], [0.01, 4.06, 7.46], [1.98, 6.01, 7.41], [-1.97, 2.07, 9.3], [-1.99, 3.97, 9.31], [-0.01, 6.02, 9.32], [0.0, 4.05, 11.36], [1.99, 6.01, 11.35], [-1.99, 2.09, 13.32], [-1.99, 3.95, 13.32], [0.0, 6.01, 13.32], [0.0, 4.05, 15.31], [1.99, 6.01, 15.31], [-1.99, 2.09, 17.3], [-1.99, 3.95, 17.3], [0.0, 6.01, 17.3], [0.0, 4.05, 19.29], [1.99, 6.01, 19.29], [-1.93, 2.12, 21.3], [-1.98, 3.96, 21.28], [-0.02, 6.03, 21.28], [0.08, 4.07, 23.28], [2.0, 5.99, 23.24], [-1.87, 2.32, 25.27], [-1.92, 4.06, 25.09], [0.13, 6.1, 25.1], [-2.32, 9.2, 45.84], [-4.01, 5.41, 46.34], [-0.37, 7.28, 45.17], [-4.07, 8.45, 44.44], [-3.77, 6.2, 44.29], [-1.66, 5.86, 43.56], [-1.26, 3.76, 42.84], [-5.03, 5.58, 42.49], [-0.88, 7.23, 41.57], [-2.37, 3.24, 40.96], [-4.38, 6.83, 40.39], [-2.03, 6.55, 39.44], [-1.87, 4.35, 39.07], [-5.73, 5.98, 38.42], [-1.4, 7.9, 37.76], [-3.18, 3.69, 37.38], [-4.95, 7.37, 36.46], [-2.48, 7.4, 35.86], [-2.5, 4.92, 35.29], [-6.12, 6.67, 34.34], [-1.98, 8.51, 33.97], [-3.86, 4.07, 33.32], [0.48, 6.0, 32.66], [-3.3, 7.72, 32.32], [-3.02, 5.35, 31.24], [-0.52, 5.43, 30.73], [-2.83, 9.07, 30.28], [-4.46, 4.69, 29.25], [-0.14, 6.57, 28.83], [-4.0, 8.29, 28.18], [-3.87, 6.15, 27.63], [-1.67, 5.57, 27.55], [-0.33, 3.15, 45.84], [1.96, 3.39, 46.34], [-6.34, 9.3, 45.17], [-2.08, 2.4, 44.44], [2.19, 4.18, 44.29], [-7.62, 7.88, 43.56], [-3.25, 9.82, 42.84], [0.93, 3.56, 42.49], [1.11, 1.17, 41.57], [-4.36, 9.3, 40.96], [1.58, 4.81, 40.39], [-0.04, 0.5, 39.44], [-3.85, 10.41, 39.07], [0.23, 3.96, 38.42], [0.59, 1.85, 37.76], [-5.17, 9.74, 37.38], [1.01, 5.35, 36.46], [-0.49, 1.34, 35.86], [-4.49, 10.98, 35.29], [-0.16, 4.65, 34.34], [0.01, 2.45, 33.97], [-5.84, 10.13, 33.32], [-5.49, 8.02, 32.66], [-1.31, 1.76, 32.25], [2.77, 3.36, 31.22], [-6.63, 7.51, 30.84], [-0.9, 2.92, 30.04], [1.5, 2.7, 29.14], [-6.05, 8.56, 28.94], [1.9, 6.1, 27.83], [2.44, 3.89, 27.46], [-7.3, 7.51, 27.47]], "largest_force_eV_per_A": 0.016}, "notes_on_the_results": {"warnings": ["The crystals have begun to react or mix, and the values include that. These atoms have lost at least half of their shortest bonds to their own crystal, and are bonded to the other: 1 O of BaTiO₃ (from Ti to Al)."]}, "run_times": ["structure search with the learned potential PET-MAD and D3 (164 atoms): 557 s on 16 vCPUs (AMD EPYC).", "r²SCAN+rVV10 potentials and edges of a bulk crystal in our DFT code, 2 runs (5 to 8 atoms): 5 to 7 s each on 16 vCPUs (AMD EPYC, Intel Xeon).", "HSE06 band edges of a bulk crystal in our DFT code, 2 runs (5 to 8 atoms): 9 to 14 s each on 16 vCPUs (AMD EPYC, Intel Xeon).", "r²SCAN+rVV10 relaxation of a slab in our DFT code, 7 runs (64 to 164 atoms): 68 to 2,014 s each on 16 vCPUs (AMD EPYC, Intel Xeon).", "r²SCAN+rVV10 single point of a slab in our DFT code, 7 runs (64 to 164 atoms): 32 to 253 s each on 16 vCPUs (AMD EPYC, Intel Xeon)."]}